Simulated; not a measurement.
{"material": "Pm-3m ErMg(110) on Pmc2₁ InGaN₂(100) [wurtzite (11-20)]", "family": "metals on semiconductors and insulators", "design": {"substrate": "InGaN2", "film": "ErMg", "fit": 1}, "method": "One abrupt interface between two stoichiometric slabs in vacuum, at 0 K, with the film strained to the substrate. Indices are on the axes of each space group's standard setting. Each crystal was relaxed beforehand in r²SCAN+rVV10 in VASP. The learned potential PET-MAD ranked its faces and endings, and with D3 chose the arrangement, and but for magnetic metals and some other magnets set the film's thinning and inner displacements and each slab's far face, which DFT holds as they are. r²SCAN+rVV10 in our DFT code (PAW, 480 eV, dipole correction) relaxed up to 6 Å on each side of the interface, and the same atoms of each slab alone, for up to three pairs of endings. The values are those of the pair with the highest work of separation less the cost of its two cuts, which is the potential's less what the bare slabs gain in DFT. Band edges are those of the unstrained bulk crystals in HSE06, plus any spin–orbit shift from r²SCAN in VASP, lined up by the atoms' potentials in each slab's middle, and followed to the interface along any field there.", "check_against_measurements": {"summary": "The barriers were compared with published measurements on 249 pairs, whatever face was measured and with a pair's two barriers related by its measured gap, and were 0.45 eV off for electrons and 0.53 for holes (root mean square), with the largest misses on wide gaps. Their differences between two substrates under one metal beat predicting none, though for electrons only narrowly without the gaps of over 5 eV, but those between two metals on one substrate didn't: they were 0.44 eV off against 0.38, though 70% of those measured at 0.2 eV or more had the right sign. The works were compared with those of 62 pairs, mostly from liquid drops on ceramics or glass and then raised by 28% (the median by which the solid metals' calculated surface energies exceed their liquids' measured surface tensions), and were 0.76 J/m² too high on average, most of all on nitrides, SiC and diamond, and their differences were worse than predicting none (1.04 against 0.54 J/m²). The dipole is unchecked. Where two metals' barriers were calculated to differ by 0.65 eV or more, the measured difference was typically a third of that, so a ranking of metals is the calculation's, and may not hold in real contacts. The 25 electron barriers that were calculated at 0.6 eV or less, with 1.5 eV or more for holes, were 0.5 eV too low on average. About a fifth of the library was added after this comparison: most of its magnets, ordered alloys and semimetals, every crystal of over 24 atoms, and those with Pr, Nd or a noble gas. Eleven electron barriers with those metals, seven of them Cr's, were then 0.77 eV off, or 0.43 without Cr on BN, which was 2.2 eV too low. Three more were stopped unfinished.", "properties": {"electron barrier": {"bar": "missed, with an error in a change of substrate of 0.63 eV, against a bar of 0.40 and 1.31 for predicting no change", "least_change_taken_as_resolved": "0.65 eV"}, "hole barrier": {"bar": "missed, with an error in a change of substrate of 0.80 eV, against a bar of 0.40 and 1.71 for predicting no change", "least_change_taken_as_resolved": "0.8 eV"}}, "failed": {"a barrier's change between two metals on one substrate": "an error of 0.44 eV, against a bar of 0.40 and 0.38 for predicting no change", "work of separation": "an error in a change of 1.04 J/m², against a bar of 0.45 and 0.54 for predicting no change"}}, "known_limit": "Against measurements of liquid metals on crystals with a gap, this method's works of separation did worse than predicting no change. They are those of ideal, clean faces, and can be many times the measured ones, above all on diamond, SiC and nitrides. Where our DFT code holds a lanthanide's 4f shell in the core, it uses pslibrary's PAW files with an added f projector. That projector was set by agreement with VASP, so a repeat in VASP isn't wholly independent.", "warnings": ["Under this face, InGaN₂'s ordered cell has planes with unlike shares of In and Ga, where a random alloy's are alike. So its bare levels and the values belong to this ordering and ending, and needn't be the alloy's.", "The 4f electrons of Er are held in the core, as for a trivalent atom, by pslibrary's PAW files with an added f projector that was set by agreement with VASP.", "InGaN₂ is a small ordered cell, which stands for a crystal whose mixed atoms are usually disordered. Its gap and band edges may differ from a random one's by a few tenths of an eV.", "Nothing tests how far the two crystals would react in time, or whether this interface could be grown. Other faces, endings or oxygen contents can give very different values."], "caution": "Some of these results are doubtful; see the notes after them.", "substrate": {"formula": "InGaN2", "space_group": "Pmc2_1", "lattice_lengths_A": [3.341, 5.848, 5.45], "face": "(100)", "cells_in_the_ending": 1, "outer_planes_before_relaxing": "In₂N₂, Ga₂N₂ at 1.7 Å", "on_the_relaxed_bare_face": "each element's outermost atom lies at a depth of 0.0 Å for N, 0.1 Å for In and 1.6 Å for Ga", "hse06_gap_eV": 1.59, "r2scan_rvv10_gap_without_spin_orbit_coupling_eV": 0.82, "spin_orbit_coupling_included": true, "bare_ionisation_energy_eV": 5.53, "bare_electron_affinity_eV": 3.94}, "film": {"formula": "ErMg", "space_group": "Pm-3m", "lattice_lengths_A": [3.749, 3.749, 3.749], "face": "(110)", "cells_in_the_ending": 1, "outer_planes_before_relaxing": "ErMg, ErMg at 2.7 Å", "on_the_relaxed_bare_face": "each element's outermost atom lies at a depth of 0.0 Å for Mg and 0.2 Å for Er", "note": "The lattice lengths are the unstrained crystal's, and the bare levels the strained film's.", "bare_work_function_eV": 3.67}, "fit": "3 cells of ErMg(110) on 2 of InGaN₂(100), with [1-10] along [001], in 63.7 Å² and 142 atoms; the film is strained by +4.0% and +2.8% in the plane and −1.7% along its normal", "values": {"electron_barrier_eV": -0.33, "hole_barrier_eV": 1.92, "work_of_separation_J_per_m2": 2.94, "shortest_distance_across_A": 2.1, "interface_dipole_eV": 0.06}, "standard_errors": {"electron_barrier_eV": 0.33, "hole_barrier_eV": 0.33, "interface_dipole_eV": 0.33}, "definitions": {"electron_barrier_eV": "The substrate's conduction edge less the Fermi level.", "hole_barrier_eV": "The Fermi level less the substrate's valence edge.", "work_of_separation_J_per_m2": "The energy to part the interface into two relaxed slabs, with the film still strained.", "shortest_distance_across_A": "The shortest distance between an atom of the substrate and one of the film.", "interface_dipole_eV": "How far joining raises the film's levels against the substrate's, from where a common vacuum level puts them.", "standard_errors": "Rough allowances for tied endings, a field in a slab, charge in r²SCAN's bands or a semimetal's gap on the k-mesh. They aren't statistical, and leave out the method's own error."}, "search": ["the learned potential PET-MAD, with D3's dispersion, relaxed 32 placings of 2 pairs of endings, and has a work of separation of 2.53 J/m² for this one", "InGaN₂ ends, before relaxing and in one cell of its face, in In₂N₂, Ga₂N₂ at 1.7 Å", "ErMg ends, before relaxing and in one cell of its face, in ErMg, ErMg at 2.7 Å", "InGaN₂'s indices are on its ordered cell's axes, and its (100) is the (11-20) face of its parent wurtzite", "the potential has no spin, and was given Y in place of Er"], "other_endings": ["in the same DFT with InGaN₂ ending in Ga₂N₂, In₂N₂ at 1.7 Å, which ranks 0.37 J/m² behind: electron barrier −0.30 eV, hole barrier 1.89 eV, dipole −1.15 eV and work of separation 2.58 J/m², with a bare ionisation energy of 6.71 eV for InGaN₂ and Mg–N nearest across (its joined cell's furthest atom, of Er, moved 0.58 Å; less sure, for charge in r²SCAN's own bands and a negative barrier)"], "bonding": "shortest distance across 2.10 Å (Mg–N, the film's atom first); contacts within 1.17 times their covalent radii and 0.7 Å of both atoms' shortest: Mg–N 3.1 per nm² at 2.10–2.31 Å, Er–N 9.4 per nm² at 2.17–2.56 Å, Er–Ga 3.1 per nm² at 2.66–3.05 Å, Mg–In 3.1 per nm² at 2.77–2.89 Å, Er–In 3.1 per nm² at 2.81–2.92 Å", "structure": {"cell_A": [[5.45, 0.0, 0.0], [0.0, 11.697, 0.0], [0.0, 0.0, 48.0]], "symbols": "Ga Ga N N In In N N Ga Ga N N In In N N Ga Ga N N In In N N Ga Ga N N In In N N Ga Ga N N In In N N Ga Ga N N In In N N Ga Ga N N In In N N Ga Ga N N In In N N Ga Ga N N In In N N Ga Ga N N In In N N Ga Ga N N In In N N Ga Ga N N In In N N Ga Ga N N In In N N Ga Ga N N In In N N Er Mg Er Mg Er Mg Er Mg Er Mg Er Mg Er Mg Er Mg Er Mg Er Mg Er Mg Er Mg Er Mg Er Mg Er Mg", "substrate_atoms": 112, "positions_from_the_learned_potential_A": [[2.82, 3.64, 7.01], [0.09, 2.21, 7.01], [4.62, 3.78, 6.69], [1.89, 2.07, 6.69], [5.43, 4.88, 8.32], [2.7, 0.97, 8.32], [2.15, 4.76, 8.43], [4.87, 1.09, 8.43], [2.74, 3.85, 10.1], [0.01, 2.0, 10.1], [4.68, 3.78, 10.05], [1.96, 2.07, 10.05], [0.0, 4.84, 11.74], [2.73, 1.01, 11.74], [2.17, 4.77, 11.74], [4.9, 1.08, 11.74], [2.73, 3.86, 13.41], [0.01, 1.99, 13.41], [4.68, 3.76, 13.41], [1.95, 2.09, 13.41], [0.0, 4.84, 15.08], [2.73, 1.01, 15.08], [2.17, 4.77, 15.08], [4.9, 1.08, 15.08], [2.73, 3.86, 16.75], [0.01, 1.99, 16.75], [4.68, 3.76, 16.75], [1.95, 2.09, 16.75], [0.0, 4.84, 18.42], [2.73, 1.01, 18.42], [2.17, 4.77, 18.42], [4.9, 1.08, 18.42], [2.73, 3.86, 20.09], [0.01, 1.99, 20.09], [4.68, 3.76, 20.09], [1.95, 2.09, 20.09], [0.0, 4.84, 21.76], [2.73, 1.01, 21.76], [2.17, 4.77, 21.76], [4.9, 1.08, 21.76], [2.73, 3.86, 23.43], [0.01, 1.99, 23.43], [4.68, 3.76, 23.43], [1.95, 2.09, 23.43], [5.44, 4.89, 25.09], [2.73, 1.0, 25.06], [2.15, 4.83, 25.05], [4.89, 1.01, 25.05], [2.66, 3.87, 26.66], [5.45, 1.96, 26.62], [4.59, 3.71, 26.63], [1.93, 2.07, 26.69], [5.21, 4.21, 28.56], [2.72, 1.25, 28.49], [1.96, 4.56, 28.32], [4.98, 1.32, 28.39], [2.82, 9.48, 7.01], [0.09, 8.06, 7.01], [4.62, 9.63, 6.69], [1.89, 7.91, 6.69], [5.43, 10.72, 8.32], [2.7, 6.82, 8.32], [2.15, 10.61, 8.43], [4.87, 6.94, 8.43], [2.74, 9.7, 10.1], [0.01, 7.85, 10.1], [4.68, 9.63, 10.05], [1.96, 7.92, 10.05], [0.0, 10.69, 11.74], [2.73, 6.86, 11.74], [2.17, 10.62, 11.74], [4.9, 6.93, 11.74], [2.73, 9.71, 13.41], [0.01, 7.84, 13.41], [4.68, 9.61, 13.41], [1.95, 7.93, 13.41], [0.0, 10.69, 15.08], [2.73, 6.86, 15.08], [2.17, 10.62, 15.08], [4.9, 6.93, 15.08], [2.73, 9.71, 16.75], [0.01, 7.84, 16.75], [4.68, 9.61, 16.75], [1.95, 7.93, 16.75], [0.0, 10.69, 18.42], [2.73, 6.86, 18.42], [2.17, 10.62, 18.42], [4.9, 6.93, 18.42], [2.73, 9.71, 20.09], [0.01, 7.84, 20.09], [4.68, 9.61, 20.09], [1.95, 7.93, 20.09], [0.0, 10.69, 21.76], [2.73, 6.86, 21.76], [2.17, 10.62, 21.76], [4.9, 6.93, 21.76], [2.73, 9.71, 23.43], [0.01, 7.84, 23.43], [4.68, 9.61, 23.43], [1.95, 7.93, 23.43], [5.41, 10.63, 25.15], [2.72, 6.91, 25.18], [2.14, 10.62, 25.06], [4.91, 6.98, 25.17], [2.68, 9.83, 26.67], [0.03, 7.82, 26.83], [4.68, 9.62, 26.98], [2.0, 7.97, 26.96], [0.25, 10.91, 28.74], [1.87, 6.6, 28.8], [2.39, 10.73, 28.4], [5.03, 6.98, 28.69], [4.79, 5.88, 41.16], [2.07, 7.83, 41.31], [2.07, 5.88, 38.68], [4.8, 7.83, 38.61], [4.79, 5.88, 36.0], [2.07, 7.83, 36.0], [1.99, 5.86, 33.33], [4.79, 7.97, 33.3], [4.52, 6.11, 30.7], [1.41, 8.26, 31.1], [4.79, 9.78, 41.16], [2.07, 0.04, 41.31], [2.07, 9.78, 38.68], [4.8, 0.04, 38.61], [4.79, 9.78, 36.0], [2.07, 0.03, 36.0], [2.13, 9.81, 33.6], [4.86, 11.58, 33.22], [3.71, 8.89, 29.03], [2.34, 11.27, 30.82], [4.79, 1.98, 41.16], [2.07, 3.93, 41.31], [2.07, 1.98, 38.68], [4.8, 3.93, 38.61], [4.79, 1.98, 36.0], [2.07, 3.93, 36.0], [2.13, 1.94, 33.29], [4.78, 3.9, 33.28], [5.04, 1.78, 30.53], [2.27, 3.81, 30.27]], "relaxed_positions_A": [[2.82, 3.64, 7.01], [0.09, 2.21, 7.01], [4.62, 3.78, 6.69], [1.89, 2.07, 6.69], [5.43, 4.88, 8.32], [2.7, 0.97, 8.32], [2.15, 4.76, 8.43], [4.87, 1.09, 8.43], [2.74, 3.85, 10.1], [0.01, 2.0, 10.1], [4.68, 3.78, 10.05], [1.96, 2.07, 10.05], [0.0, 4.84, 11.74], [2.73, 1.01, 11.74], [2.17, 4.77, 11.74], [4.9, 1.08, 11.74], [2.73, 3.86, 13.41], [0.01, 1.99, 13.41], [4.68, 3.76, 13.41], [1.95, 2.09, 13.41], [0.0, 4.84, 15.08], [2.73, 1.01, 15.08], [2.17, 4.77, 15.08], [4.9, 1.08, 15.08], [2.73, 3.86, 16.75], [0.01, 1.99, 16.75], [4.68, 3.76, 16.75], [1.95, 2.09, 16.75], [0.0, 4.84, 18.42], [2.73, 1.01, 18.42], [2.17, 4.77, 18.42], [4.9, 1.08, 18.42], [2.73, 3.86, 20.09], [0.01, 1.99, 20.09], [4.68, 3.76, 20.09], [1.95, 2.09, 20.09], [0.0, 4.84, 21.76], [2.73, 1.01, 21.76], [2.17, 4.77, 21.76], [4.9, 1.08, 21.76], [2.73, 3.86, 23.43], [0.01, 1.99, 23.43], [4.68, 3.76, 23.43], [1.95, 2.09, 23.43], [5.42, 4.87, 25.11], [2.73, 1.01, 25.07], [2.14, 4.84, 25.03], [4.88, 1.0, 25.03], [2.62, 3.84, 26.65], [5.43, 1.95, 26.64], [4.56, 3.69, 26.63], [1.91, 2.04, 26.69], [5.16, 4.25, 28.57], [2.7, 1.27, 28.51], [1.89, 4.48, 28.29], [4.95, 1.21, 28.36], [2.82, 9.48, 7.01], [0.09, 8.06, 7.01], [4.62, 9.63, 6.69], [1.89, 7.91, 6.69], [5.43, 10.72, 8.32], [2.7, 6.82, 8.32], [2.15, 10.61, 8.43], [4.87, 6.94, 8.43], [2.74, 9.7, 10.1], [0.01, 7.85, 10.1], [4.68, 9.63, 10.05], [1.96, 7.92, 10.05], [0.0, 10.69, 11.74], [2.73, 6.86, 11.74], [2.17, 10.62, 11.74], [4.9, 6.93, 11.74], [2.73, 9.71, 13.41], [0.01, 7.84, 13.41], [4.68, 9.61, 13.41], [1.95, 7.93, 13.41], [0.0, 10.69, 15.08], [2.73, 6.86, 15.08], [2.17, 10.62, 15.08], [4.9, 6.93, 15.08], [2.73, 9.71, 16.75], [0.01, 7.84, 16.75], [4.68, 9.61, 16.75], [1.95, 7.93, 16.75], [0.0, 10.69, 18.42], [2.73, 6.86, 18.42], [2.17, 10.62, 18.42], [4.9, 6.93, 18.42], [2.73, 9.71, 20.09], [0.01, 7.84, 20.09], [4.68, 9.61, 20.09], [1.95, 7.93, 20.09], [0.0, 10.69, 21.76], [2.73, 6.86, 21.76], [2.17, 10.62, 21.76], [4.9, 6.93, 21.76], [2.73, 9.71, 23.43], [0.01, 7.84, 23.43], [4.68, 9.61, 23.43], [1.95, 7.93, 23.43], [5.41, 10.63, 25.15], [2.72, 6.92, 25.21], [2.12, 10.63, 25.03], [4.91, 6.98, 25.16], [2.68, 9.87, 26.65], [0.06, 7.82, 26.84], [4.66, 9.61, 26.93], [2.04, 7.99, 27.0], [0.15, 10.81, 28.65], [1.9, 6.48, 28.89], [2.32, 10.74, 28.39], [5.04, 7.01, 28.61], [5.14, 5.88, 40.98], [2.42, 7.83, 41.13], [2.41, 5.88, 38.5], [5.15, 7.83, 38.43], [5.14, 5.88, 35.82], [2.41, 7.83, 35.82], [2.28, 5.78, 33.13], [5.08, 7.79, 33.4], [4.8, 6.29, 30.65], [-0.2, 9.79, 31.33], [5.14, 9.78, 40.98], [2.42, 0.03, 41.13], [2.41, 9.78, 38.5], [5.15, 0.03, 38.43], [5.14, 9.78, 35.82], [2.41, 0.03, 35.82], [2.44, 9.71, 33.33], [5.12, 11.8, 33.33], [3.51, 8.78, 28.93], [2.48, 11.21, 30.64], [5.14, 1.98, 40.98], [2.42, 3.93, 41.13], [2.41, 1.98, 38.5], [5.15, 3.93, 38.43], [5.14, 1.98, 35.82], [2.41, 3.93, 35.82], [2.38, 1.98, 33.06], [5.05, 3.9, 33.09], [5.14, 1.74, 30.46], [2.43, 3.86, 30.22]], "largest_force_eV_per_A": 0.018}, "notes_on_the_results": {"warnings": ["The Fermi level has reached r²SCAN's own conduction band, whose carriers hold it back, so the barriers are less sure. The edges are read just behind the relaxed atoms.", "A negative barrier's size isn't reliable, since the edges were corrected after the charge had settled, and the k-mesh misses the band's extremum. It means that there is little or no barrier, and that the other is about the gap.", "The joined cell has rearranged, moving an atom of Mg in ErMg by 3.3 Å, and another search could end elsewhere.", "The crystals have begun to react or mix, and the values include that. These atoms have lost at least half of their shortest bonds to their own crystal, and are bonded to the other: 1 Er of ErMg (from Mg to N)."]}, "run_times": ["structure search with the learned potential PET-MAD and D3 (142 atoms): 274 s on 16 vCPUs (AMD EPYC).", "r²SCAN+rVV10 potentials and edges of a bulk crystal in our DFT code (8 atoms): 4 s on 16 vCPUs (AMD EPYC).", "HSE06 band edges of a bulk crystal in our DFT code (8 atoms): 22 s on 16 vCPUs (AMD EPYC).", "r²SCAN+rVV10 relaxation of a slab in our DFT code, 5 runs (30 to 142 atoms): 69 to 908 s each on 16 vCPUs (AMD EPYC, Intel Xeon).", "r²SCAN+rVV10 single point of a slab in our DFT code, 5 runs (30 to 142 atoms): 74 to 483 s each on 16 vCPUs (AMD EPYC, Intel Xeon)."]}